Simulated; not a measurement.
{"property": "local vibrational modes of a defect", "host": "4H-SiC", "formula": "SiC", "defect": "S on a site of C paired with S on a site of C", "symbol": "S_C–S_C", "charge": "0", "space_group_of_the_host": "P6_3mc", "series": ["Local modes of S on a site of C paired with another defect, in 4H-SiC", "Local modes of S_C–S_C in 4H-SiC, by charge", "Local modes of S_C–S_C(0) across hosts"], "method": "Every value is calculated by DFT, and not measured, in the plane-wave PAW program VASP 6.6.1, and is in the meta-GGA r²SCAN unless it's under another method's name. The cell has 96 sites, on the lattice of r²SCAN in our DFT code, with one mean-value k-point, a cutoff of 500 eV and the PAW files C_GW_new, S_GW and Si. Each run began with a rough one in PBEsol. The form and spin that it starts from were the lowest at this charge in HSE06, in a search of many sites, shapes and spins in our DFT code, on an earlier build, in which this charge is stable for some Fermi levels. That leaves out states whose carrier spreads into the host's bands. Such a search misses a lower form in about 4% of cases. r²SCAN relaxed that start, and moved the light atom (S#1) by ±0.02 Å along three axes. The other force constants began as the perfect supercell's in r²SCAN, with guessed springs for new bonds. Those that a local mode needs were then calculated, by further moves along it, until at least 95% of it lay along calculated moves. That analysis is by our own code. To compare methods, the screened hybrid HSE06 and the GGAs PBEsol and RPBE were each set to relax the defect in that cell, and to move one light atom there along its stiffest axis. All keep that one lattice. Each method's own would change its values. There is no dispersion term, spin–orbit coupling, temperature or zero-point expansion of the lattice.", "lab_check": "For modes of heavier atoms, r²SCAN passed a check against 45 measured lines in semiconductors, with none in an oxide. It found no mode for one. Its harmonic values of the rest were 2.0% off on average and 9% at worst, and its changes between defects in one host were 8% off, with the right sign in 269 of the 270 that were over 3%. HSE06 was about 2% off, and PBEsol and RPBE 3 to 4% too low. Over both H and heavier atoms, 45 isotope shifts were 4.6% off. Most of the measured lines were read in abstracts, reviews and tables, and no mode in a gap of the host's bands was among them.", "known_error": "In 95 defects in oxides, nitrides and other crystals with wide gaps, a cell of about twice this size changed local modes by 0.5% on average and 2.6% at most, but for one that relaxed otherwise. A 2×2×2 k-mesh changed those of about 120 defects by 0.2% on average and 3% at most. Harder PAW files at 950 eV changed 115 defects' modes by 0.5% on average and 7% at most. Moving every atom changed three defects' by at most 0.2%. A mode near a band's edge can count as local in one cell and not in another, and one can be missed if it's weakly localised, above all in a gap, or if it lies mostly on a displaced neighbour. Under 1,000 cm⁻¹ HSE06's values, which come from its forces, are now and then rough. ", "definitions": "A local mode here lies outside the perfect crystal's phonon bands (over 1% above their top, or in a gap and 2.5% clear of them), and has at least 30% of its kinetic energy on the light atoms and their neighbours. The defect's other atoms may have modes of their own, which are given apart, and only where they were calculated and lie over 2% above the bands. The point group is that of the atoms within about 3 Å of the defect, to 0.05 Å. Modes that it makes degenerate are given as one, at their mean, since the cell's shape and its k-points can split them, and can lower the point group too. Wavenumbers are harmonic unless they're called anharmonic, and are for each element's commonest isotope. Whether a mode shows in infrared absorption or Raman scattering isn't calculated. A light atom's force constants and own wavenumbers are with every other atom held, along its three principal axes, and aren't lines of a spectrum. Its quartiles are those of the wavenumbers among which its kinetic energy along that axis is shared once all atoms move. Inside the host's bands these are rough, since they rest mostly on the perfect crystal's force constants, and are no sharp lines. A small v is a vacancy.", "structure_in_r²SCAN": {"shape": "One S lies on a 4-fold site of C, with 4 Si at 2.17 to 2.50 Å. One S lies on a 4-fold site of C, with 4 Si at 2.11 to 2.41 Å. Those two atoms are 3.02 Å apart. Of the host's other atoms, these have drawn together: Si–Si from 3.08 to 2.57 Å, Si–Si from 3.08 to 2.55 Å, Si–Si from 3.08 to 2.58 Å, Si–Si from 3.08 to 2.47 Å and Si–Si from 3.08 to 2.47 Å.", "point_group": "Cs", "atoms_Å": {"S#1": "0.000 0.000 0.000", "Si#2": "-0.005 0.813 -1.952", "Si#3": "1.756 1.109 0.667", "Si#4": "-1.763 1.102 0.665", "Si#5": "-0.011 -2.278 0.795", "S#6": "-0.014 -1.617 -2.552"}, "largest_force_left_eV/Å": 0.005}, "electrons_in_r²SCAN": {"net_spin_μB": 0, "least_gap_within_one_spin_at_the_k_point_eV": 0.95, "energies_of_other_net_spins_above_it_unrelaxed_eV": {"2 μB": 0.83}}, "top_of_the_host's_phonon_bands_in_r²SCAN": "956 cm⁻¹, from the force constants of a perfect cell of 160 sites. Those lack the long-range field of the longest longitudinal optical waves, which may lie higher, or in a gap. Without that field a gap among the optical bands can also close, and a mode in it then isn't listed.", "local_modes": "In r²SCAN none was found about S#1, whose motion is shared among the host's own modes, or only weakly localised.", "light_atoms_in_r²SCAN": [{"atom": "S#1", "neighbours_Å": {"Si#2": 2.114, "Si#3": 2.181, "Si#4": 2.183, "Si#5": 2.413}, "principal_axes": [{"axis": "-0.10 0.19 -0.98", "force_constant_eV/Å²": 19.7, "own_wavenumber_cm⁻¹": 410, "quartiles_cm⁻¹": [240, 370, 500]}, {"axis": "-0.99 -0.05 0.09", "force_constant_eV/Å²": 18.6, "own_wavenumber_cm⁻¹": 398, "quartiles_cm⁻¹": [270, 360, 500]}, {"axis": "0.03 -0.98 -0.20", "force_constant_eV/Å²": 15.6, "own_wavenumber_cm⁻¹": 364, "quartiles_cm⁻¹": [260, 320, 400]}]}], "own_wavenumber_of_S#1_along_its_stiffest_axis": {"by_method_cm⁻¹": {"r²SCAN": 410, "HSE06": 409, "PBEsol": 401, "RPBE": 404}, "methods'_range_as_%_of_their_mean": 2.0}, "bonds_by_method_Å": {"mean from S#1 to Si#2, Si#3 and Si#4": {"r²SCAN": 2.159, "HSE06": 2.159, "PBEsol": 2.174, "RPBE": 2.171}}, "host_crystal": {"primitive_cell_Å": ["3.0779 0.0000 0.0000", "-1.5390 2.6655 0.0000", "0.0000 0.0000 10.0772"], "supercell_matrices": {"96 sites": [[4, 2, 0], [-2, 2, 0], [1, 2, 1]]}}, "run_times": ["r²SCAN relaxation, force constants and local modes, in VASP, in the small cell (96 atoms): 989 s on 16 vCPUs (AMD EPYC).", "HSE06 relaxation and displacements, in VASP, in the small cell (96 atoms): 609 s on 32 vCPUs (Intel Xeon).", "PBEsol relaxation and displacements, in VASP, in the small cell (96 atoms): 271 s on 16 vCPUs (AMD EPYC).", "RPBE relaxation and displacements, in VASP, in the small cell (96 atoms): 191 s on 16 vCPUs (AMD EPYC).", "r²SCAN single point at another spin, in VASP, in the small cell (96 atoms): 139 s on 16 vCPUs (AMD EPYC)."]}